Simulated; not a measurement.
{"formula": "Ca6PdO8", "space_group": "Fm-3m", "property": "lattice thermal conductivity", "of": {"temperature_K": 300}, "method": {"name": "the phonons' Boltzmann equation with three-phonon, four-phonon and isotope scattering, and wave-like tunnelling between branches, on forces from r²SCAN", "program": "The DFT code, phono3py 4.13 and FourPhonon 1.3, with our own scripts for the force constants", "known_error": "In our test of r²SCAN near 300 K on 44 crystals that are bonded in three dimensions, it lay typically 13% above single crystals' measured values and 50% above polycrystals', and one in ten was off by a factor of 2."}, "notes": ["The crystal is taken as perfectly ordered, and any mixing of its elements on one kind of site, as in a solid solution, would usually lower the conductivity, and greatly if their masses differ widely.", "The conductivity is a mean over directions, for the perfect lattice as it is at 0 K, whether or not that survives to this temperature.", "The force constants were fitted to the forces in 42 randomly displaced supercells, with Born charges found by perturbation theory with r²SCAN.", "The strongest bonds set the cubic forces' share, which says little of a loosely held atom.", "The carriers' medians are weighted by the heat that each mode carries, and that of the free path needn't be the product of the other two. These medians follow whichever modes still carry the heat, so more scattering can raise them.", "Branches are counted from the lowest at each wavevector.", "The phonons' mesh has 729 wavevectors, and a listed mode's share of the heat is that of all its equivalent wavevectors together. The modes nearest Γ also stand for the longer waves that the mesh misses, so their shares, and those of the lowest frequencies, depend on the mesh.", "Tunnelling between branches is in the conductivity, and is left out of the shares of the heat and of the medians.", "The grains' walls are taken to scatter every phonon.", "An element's sites are numbered in the order in which the structure lists them.", "Wavevectors q are in the reciprocal axes of the conventional cell.", "The remaining notes are on the crystal's structure and ground state.", "In our tests on compounds of Rh, Ir, Pd, Pt or Au with oxygen or a halogen, the gap in r²SCAN was typically 30 to 50% narrower than HSE06's, which may itself be too wide."], "values": {"conductivity_W_per_m_K": 12, "isotopically_pure_conductivity_W_per_m_K": 13, "conductivity_in_100_nm_grains_W_per_m_K": 7.1, "frequency_below_which_heat_is_carried_in_100_nm_grains_cm-1": {"50%": 111, "90%": 275}, "percent_of_heat_by_the_lowest_three_branches_in_100_nm_grains": 65, "lattice_thermal_diffusivity_mm2_per_s": 5.1, "isochoric_heat_capacity_MJ_per_m3_K": 2.41, "heat_carriers": {"median_free_path_nm": 66, "median_speed_km_per_s": 3.9, "median_lifetime_ps": 16, "percent_of_heat_capacity_that_carries_half_the_heat": 0.85}, "frequency_below_which_heat_is_carried_cm-1": {"50%": 79, "90%": 234}, "percent_of_heat_by_frequency_cm-1": {"0 to 50": 30, "50 to 100": 35, "100 to 150": 16, "150 to 200": 5, "200 to 250": 6, "250 to 300": 4, "over 300": 4}, "percent_of_heat_by_branch": {"1": 34, "2": 22, "3": 23, "4": 1, "5": 1, "6": 1, "7 to 45": 17}, "modes_that_carry_the_most_heat": [{"branch": 3, "at": "q = (1/9, 1/9, 1/9)", "equivalent_wavevectors": 8, "frequency_cm-1": 49, "speed_km_per_s": 7.1, "lifetime_ps": 58, "percent_of_heat": 9.7}, {"branch": 1, "at": "q = (2/9, 0, 0)", "equivalent_wavevectors": 6, "frequency_cm-1": 31, "speed_km_per_s": 3.9, "lifetime_ps": 160, "percent_of_heat": 5.5}, {"branch": 2, "at": "q = (2/9, 0, 0)", "equivalent_wavevectors": 6, "frequency_cm-1": 31, "speed_km_per_s": 3.9, "lifetime_ps": 160, "percent_of_heat": 5.5}, {"branch": 1, "at": "q = (2/9, 2/9, 0)", "equivalent_wavevectors": 12, "frequency_cm-1": 45, "speed_km_per_s": 4.0, "lifetime_ps": 85, "percent_of_heat": 5.3}, {"branch": 1, "at": "q = (4/9, 2/9, 0)", "equivalent_wavevectors": 24, "frequency_cm-1": 70, "speed_km_per_s": 3.8, "lifetime_ps": 39, "percent_of_heat": 3.6}, {"branch": 3, "at": "q = (2/9, 2/9, 0)", "equivalent_wavevectors": 12, "frequency_cm-1": 80, "speed_km_per_s": 6.6, "lifetime_ps": 17, "percent_of_heat": 2.8}, {"branch": 3, "at": "q = (1/3, 1/9, 1/9)", "equivalent_wavevectors": 24, "frequency_cm-1": 94, "speed_km_per_s": 6.4, "lifetime_ps": 8.7, "percent_of_heat": 2.5}, {"branch": 1, "at": "q = (1/9, 1/9, 1/9)", "equivalent_wavevectors": 8, "frequency_cm-1": 30, "speed_km_per_s": 4.4, "lifetime_ps": 34, "percent_of_heat": 2.2}], "heat_capacity_weighted_anharmonic_linewidth_percent_of_frequency": 1.3, "cubic_forces_at_classical_thermal_displacements_percent_of_harmonic": 16, "four_phonon_percent_of_heat_carrying_phonons_scattering": 4, "tunnelling_percent_of_conductivity": 4}, "structure": {"cell": {"a": 9.435}, "sites": [["Ca", "24d", 0, 0.25, 0.25], ["Pd", "4a", 0, 0, 0], ["O", "8c", 0.25, 0.25, 0.25], ["O", "24e", 0.2195, 0, 0]], "relaxed_in": "r²SCAN", "starting_structure": "a guess, made by putting other elements into another crystal's structure, and relaxing or resizing it with learned potentials"}, "ground_state": {"method": "r²SCAN", "program": "dft", "energy_above_hull_meV_per_atom": 0, "magnetic_order": "none"}, "notes_on_the_results": {"notes": ["The conductivity would be 4% higher without four-phonon scattering, and unchanged in the relaxation-time approximation.", "Our own correction for the longest sound waves, which phono3py's mesh samples poorly, gives 13% of the conductivity.", "Tunnelling isn't calculated again for the mean values without four-phonon scattering, with one isotope of each element and in grains, but is held at 0.55 W/(m K).", "By the fitted force constants, the lowest optical mode at Γ is 145 cm⁻¹, with 97% of its kinetic energy on Ca; and the lowest mode of the waves that double the cell, at L, is 106 cm⁻¹, moving the atoms mostly across the wavevector, with 43% of its kinetic energy on Ca, 34% on Pd and 23% on O (20% on O2).", "A separate calculation of its harmonic spectrum, by frozen waves, found no imaginary mode at its own wavevectors."]}, "run_times": {"this_property": ["Drawing of randomly displaced supercells: 2 s on 4 vCPUs (Intel Xeon).", "r²SCAN single point, 46 runs: from 8 s (45 atoms, 12 k-points) to 33 s (45 atoms, 24 k-points) on 16 vCPUs, summing to 14 min.", "r²SCAN DFPT permittivity and Born charges with their ground state (15 atoms, 4×4×4 k-mesh, further k-points of its own for the field's response): 11 s on 16 vCPUs (Intel Xeon).", "phono3py and FourPhonon, phonon Boltzmann transport with three-phonon scattering and randomly sampled four-phonon processes, after a fit of force constants to given forces (15 atoms, 729 three-phonon q-points): 94 s on 16 vCPUs (Intel Xeon).", "Together these used 4.3 vCPU-hours."]}}